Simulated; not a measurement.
{"series": "CuAl2 (θ phase) with any excess held in solution", "what_changes": "the composition", "about": "These values are gathered from the members' own records, and the series may have further members that aren't given here. A pair of members is compared in the methods that have both. The methods disagree on it if two put it in opposite orders, each by more than any stated margin, and it's otherwise too close to tell if one is within that margin. Signs are counted likewise. A percentage is null where the mean size is within the margin. Agreement between methods doesn't show that they're right.", "quantities": [{"quantity": "the activation energy for carrying Al through the bulk, in the direction where it's least, in eV", "methods_and_checks": ["Plane-wave DFT, on the structures of each member's meta-GGA, which began from a learned potential's search. PBEsol and RPBE are single points. An activation energy is the slope of the net transport's Arrhenius plot at 300 °C, with dilute defects in equilibrium, and includes their formation. In a compound a tracer's can be lower. This method missed its lab check. The main method differed from the measured values of 12 energies of vacancies' formation and migration by 12% on average; 5 elements' activation energies of self-diffusion by 3% on average; 5 elements' diffusion coefficients at high temperatures by a factor of 6.9 on average (all too low); 7 tracers' activation energies in compounds by 27% on average (5 too high); and 4 tracers' diffusion coefficients in compounds by a factor of 110 on average (all too low). Those are in Al, Co, Cu, Mo, MoSi2, Ni2Si, Ni3Al, NiAl, TiAl and W, and we found no firm value for Ru, Rh or Ir. Only the compounds' tracers were outside our limits. Compounds were taken as exactly stoichiometric, though a slight excess of one element can move their energies by more than these misses."], "members": [{"member": "0.2 at.% more Cu", "note": "For the Cu antisite with a vacancy: The potential's search left paths untried or unsettled that might be lower.", "r²SCAN": 1.55, "PBEsol": 1.66, "RPBE": 1.48}, {"member": "stoichiometric", "r²SCAN": 1.78, "PBEsol": 1.89, "RPBE": 1.7}, {"member": "0.2 at.% more Al", "r²SCAN": 1.26, "PBEsol": 1.19, "RPBE": 1.07}], "agreement": {"margin": 0.05, "all methods": {"on_each_member's_sign": {"agree": 3, "disagree": 0}, "on_each_pair's_order": {"agree": 3, "disagree": 0}}, "PBEsol against r²SCAN": {"on_each_member's_sign": {"agree": 3, "disagree": 0}, "on_each_pair's_order": {"agree": 3, "disagree": 0}, "mean_difference": 0.05, "mean_absolute_difference_as_percent_of_the_mean_size": 6.3, "mean_absolute_difference_in_changes_between_members_as_percent_of_their_mean_size": 34.6}, "RPBE against r²SCAN": {"on_each_member's_sign": {"agree": 3, "disagree": 0}, "on_each_pair's_order": {"agree": 3, "disagree": 0}, "mean_difference": -0.113, "mean_absolute_difference_as_percent_of_the_mean_size": 7.4, "mean_absolute_difference_in_changes_between_members_as_percent_of_their_mean_size": 23.1}}}, {"quantity": "the activation energy for carrying Cu through the bulk, in the direction where it's least, in eV", "methods_and_checks": ["Plane-wave DFT, on the structures of each member's meta-GGA, which began from a learned potential's search. PBEsol and RPBE are single points. An activation energy is the slope of the net transport's Arrhenius plot at 300 °C, with dilute defects in equilibrium, and includes their formation. In a compound a tracer's can be lower. This method missed its lab check. The main method differed from the measured values of 12 energies of vacancies' formation and migration by 12% on average; 5 elements' activation energies of self-diffusion by 3% on average; 5 elements' diffusion coefficients at high temperatures by a factor of 6.9 on average (all too low); 7 tracers' activation energies in compounds by 27% on average (5 too high); and 4 tracers' diffusion coefficients in compounds by a factor of 110 on average (all too low). Those are in Al, Co, Cu, Mo, MoSi2, Ni2Si, Ni3Al, NiAl, TiAl and W, and we found no firm value for Ru, Rh or Ir. Only the compounds' tracers were outside our limits. Compounds were taken as exactly stoichiometric, though a slight excess of one element can move their energies by more than these misses."], "members": [{"member": "0.2 at.% more Cu", "note": "For the Cu antisite with a vacancy: The potential's search left paths untried or unsettled that might be lower.", "r²SCAN": 1.49, "PBEsol": 1.4, "RPBE": 1.21}, {"member": "stoichiometric", "r²SCAN": 1.72, "PBEsol": 1.67, "RPBE": 1.5}, {"member": "0.2 at.% more Al", "r²SCAN": 1.26, "PBEsol": 1.2, "RPBE": 1.08}], "agreement": {"margin": 0.05, "all methods": {"on_each_member's_sign": {"agree": 3, "disagree": 0}, "on_each_pair's_order": {"agree": 3, "disagree": 0}}, "PBEsol against r²SCAN": {"on_each_member's_sign": {"agree": 3, "disagree": 0}, "on_each_pair's_order": {"agree": 3, "disagree": 0}, "mean_difference": -0.0667, "mean_absolute_difference_as_percent_of_the_mean_size": 4.5, "mean_absolute_difference_in_changes_between_members_as_percent_of_their_mean_size": 8.7}, "RPBE against r²SCAN": {"on_each_member's_sign": {"agree": 3, "disagree": 0}, "on_each_pair's_order": {"agree": 3, "disagree": 0}, "mean_difference": -0.227, "mean_absolute_difference_as_percent_of_the_mean_size": 15.2, "mean_absolute_difference_in_changes_between_members_as_percent_of_their_mean_size": 21.7}}}, {"quantity": "the activation energy for carrying whole formula units through the bulk, in the direction where it's least, in eV", "methods_and_checks": ["Plane-wave DFT, on the structures of each member's meta-GGA, which began from a learned potential's search. PBEsol and RPBE are single points. An activation energy is the slope of the net transport's Arrhenius plot at 300 °C, with dilute defects in equilibrium, and includes their formation. In a compound a tracer's can be lower. This method missed its lab check. The main method differed from the measured values of 12 energies of vacancies' formation and migration by 12% on average; 5 elements' activation energies of self-diffusion by 3% on average; 5 elements' diffusion coefficients at high temperatures by a factor of 6.9 on average (all too low); 7 tracers' activation energies in compounds by 27% on average (5 too high); and 4 tracers' diffusion coefficients in compounds by a factor of 110 on average (all too low). Those are in Al, Co, Cu, Mo, MoSi2, Ni2Si, Ni3Al, NiAl, TiAl and W, and we found no firm value for Ru, Rh or Ir. Only the compounds' tracers were outside our limits. Compounds were taken as exactly stoichiometric, though a slight excess of one element can move their energies by more than these misses."], "members": [{"member": "0.2 at.% more Cu", "note": "For the Cu antisite with a vacancy: The potential's search left paths untried or unsettled that might be lower.", "r²SCAN": 1.56, "PBEsol": 1.67, "RPBE": 1.48}, {"member": "stoichiometric", "r²SCAN": 1.79, "PBEsol": 1.91, "RPBE": 1.7}, {"member": "0.2 at.% more Al", "r²SCAN": 1.26, "PBEsol": 1.19, "RPBE": 1.07}], "agreement": {"margin": 0.05, "all methods": {"on_each_member's_sign": {"agree": 3, "disagree": 0}, "on_each_pair's_order": {"agree": 3, "disagree": 0}}, "PBEsol against r²SCAN": {"on_each_member's_sign": {"agree": 3, "disagree": 0}, "on_each_pair's_order": {"agree": 3, "disagree": 0}, "mean_difference": 0.0533, "mean_absolute_difference_as_percent_of_the_mean_size": 6.5, "mean_absolute_difference_in_changes_between_members_as_percent_of_their_mean_size": 35.8}, "RPBE against r²SCAN": {"on_each_member's_sign": {"agree": 3, "disagree": 0}, "on_each_pair's_order": {"agree": 3, "disagree": 0}, "mean_difference": -0.12, "mean_absolute_difference_as_percent_of_the_mean_size": 7.8, "mean_absolute_difference_in_changes_between_members_as_percent_of_their_mean_size": 20.8}}}]}